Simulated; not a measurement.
{"formula": "RaGdSi4N7", "space_group": "P6_3mc", "property": "orbital make-up of the electronic states", "method": {"name": "r²SCAN, with Löwdin's projections of the states", "program": "our DFT code", "known_error": "In our tests on 61 crystals, our DFT code and VASP agreed within 0.05 eV on a centre and 1 point on a share nine times in ten, but another choice of orbitals often changes a share by 10 to 60% of itself, and typically moves a centre by 0.1 eV, or by 0.3 for an early metal's d and 0.7 for a metal's p."}, "notes": ["Our DFT code projects the states on free atoms' orbitals, made orthogonal by Löwdin's method, and our own script averages over energy, so counts and shares are approximate.", "A shell's centre is the mean energy of the middle 80% of its filled states, over all its element's atoms, and its marks are the means around their 10% and 90% points. Its count includes its share of the bonds, so a formally empty shell has one too.", "What a shell has below the lowest energy that is counted, as in the 2s bands of N, O and F, is left out, so its count can be short.", "r²SCAN puts Gd's filled 4f states about 3 eV too high, and its empty ones too low.", "Energies are from the valence-band top, and states are counted down to −12 eV. A shell may have gaps between its marks, so its centre is a mean and needn't be a level. Weight in a distant band can pull a mark far out, and the centre too.", "The shares of the highest filled and the lowest empty state are means over any states that are degenerate with them. Those within 0.3 eV can differ, since a flatter band nearby can outweigh that state.", "The empty d shell of Ra is projected on for the shares, and not for the counts.", "The d shells of Ra and Gd are wide enough to take in part of the neighbours' states, so their weight in the filled states can be too high.", "These states are calculated without spin–orbit coupling, which would split Gd 4f.", "The remaining notes are on the crystal's structure and ground state.", "Nearly all the compounds of Ra from which the hull is built are copies of like elements' compounds, so a missing competing phase is likelier than usual.", "The gap in r²SCAN is typically 20 to 30% too narrow, by our tests.", "r²SCAN can choose the wrong magnetic order, or give one to a crystal that really has none."], "caution": "Some of these results are doubtful; see the notes after them.", "structure": {"cell": {"a": 6.117, "c": 9.965}, "sites": [["Ra", "2b", "1/3", "2/3", 0], ["Gd", "2b", "1/3", "2/3", 0.3739], ["Si", "2a", 0, 0, 0.4539], ["Si", "6c", 0.1747, 0.8253, 0.6838], ["N", "2a", 0, 0, 0.2631], ["N", "6c", 0.1511, 0.8489, 0.5137], ["N", "6c", 0.4861, 0.5139, 0.735]], "relaxed_in": "r²SCAN", "starting_structure": "a guess, made by putting other elements into another crystal's structure, with its cell estimated from like compounds, by learned potentials and a fit to DFT's volumes"}, "values": {"filled_shells": {"Gd 5d": {"electrons_per_atom": 1.4, "centre_eV": -3.08, "lower_mark_eV": -7.1, "upper_mark_eV": -0.9}, "Gd 4f": {"electrons_per_atom": 7.1, "centre_eV": -2.85, "lower_mark_eV": -3.1, "upper_mark_eV": -2.3}, "Si 3p": {"electrons_per_atom": 1.2, "centre_eV": -4.79, "lower_mark_eV": -7.4, "upper_mark_eV": -2.5}, "N 2p": {"electrons_per_atom": 4.5, "centre_eV": -3.1, "lower_mark_eV": -6.9, "upper_mark_eV": -0.8}}, "shares_within_0.3_eV_of_the_valence_band_top_percent": {"N 2p": 90, "Ra 6d": 2, "Gd 5d": 2, "Si 3p": 1, "Gd 4f": 1, "the rest": 3}, "shares_within_0.3_eV_of_the_conduction_band_bottom_percent": {"Si 3p": 23, "Gd 4f": 9, "Gd 5d": 9, "N 2p": 7, "Ra 6d": 1, "the rest": 52}, "shares_of_the_highest_filled_state_percent": {"N 2p": 92, "Gd 5d": 1, "Si 3p": 1, "Ra 6d": 1, "Gd 4f": 1, "the rest": 3}, "shares_of_the_lowest_empty_state_percent": {"Si 3p": 23, "Gd 4f": 10, "Gd 5d": 5, "N 2p": 4, "the rest": 58}, "other_spins_edge_below_the_valence_band_top_eV": 0.08, "other_spins_edge_above_the_conduction_band_bottom_eV": 0.06, "top_and_bottom_have_opposite_spins": true}, "ground_state": {"method": "r²SCAN", "program": "our DFT code", "energy_above_hull_meV_per_atom": 17, "magnetic_order": "ferromagnetic", "kind_of_order_is_decided_in_this_method": false}, "notes_on_the_results": {"notes": ["The rest of the states lies in shells that aren't named, such as most elements' outer s, or in no orbital, as between the atoms. At the conduction-band bottom it is so large that the named shells are a poor description. Most metals' empty p shells aren't projected on, so their neighbours' counts and shares take in part of that weight.", "The remaining notes are on the crystal's structure and ground state.", "The magnetic order is undecided, since the lowest states are too close to rank with confidence.", "The gap depends on the order: in r²SCAN and on the same k-points, another state, with opposed spins and no net moment, has a gap that is 0.07 eV wider."]}, "run_times": {"this_property": ["Our DFT code, r²SCAN single point with density of states, 2 runs (26 atoms, 75 k-points, 726-point k-mesh for the density of states, spin-polarised): 2.4 to 3.0 min each on 16 vCPUs (Intel Xeon).", "Of these, the runs added for the analysis of the shells (methods run: r²SCAN) used 49 vCPU-minutes.", "Of these, the runs added for the analysis of the band edges (methods run: r²SCAN) used 38 vCPU-minutes.", "A calculation may also rest on runs that weren't added for it."]}}